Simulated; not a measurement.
{"material": "R-3 ScCl₃(0001) on P-3m1 Ge₂Sb₂Te₅(0001)", "family": "junctions of semiconductors and insulators", "design": {"substrate": "Ge2Sb2Te5", "film": "ScCl3", "fit": 1}, "method": "One abrupt interface between two stoichiometric slabs in vacuum, at 0 K, with the film strained to the substrate. Indices are on the axes of each space group's standard setting. Each crystal was relaxed beforehand in r²SCAN+rVV10 in VASP. The learned potential PET-MAD ranked its faces and endings, and with D3 chose the arrangement, and but for magnetic metals and some other magnets set the film's thinning and inner displacements and each slab's far face, which DFT holds as they are. r²SCAN+rVV10 in our DFT code (PAW, 480 eV, dipole correction) relaxed up to 6 Å on each side of the interface, and the same atoms of each slab alone, for up to three pairs of endings. The values are those of the pair with the highest work of separation less the cost of its two cuts, which is the potential's less what the bare slabs gain in DFT. Band edges are those of the unstrained bulk crystals in HSE06, plus any spin–orbit shift from r²SCAN in VASP, lined up by the atoms' potentials in each slab's middle, and followed to the interface along any field there.", "check_against_measurements": {"summary": "The valence offsets were compared with published measurements on 103 pairs, whatever face was measured, and the conduction offsets on 40, many of them derived from measured gaps. They were 0.91 and 0.93 eV off (root mean square). Half of the valence offsets were within 0.38 eV, but 19 missed by over 1 eV, and the worst by 3.9 eV. Sorted afterwards, those with a face that is said to be made neutral by a partly filled plane, or with a warning of a field, did no better than predicting no change, and those with a gap of over 6 eV were about 1.2 eV off. The work and the dipole are unchecked. About a fifth of the library was added after this comparison: most of its magnets, ordered alloys and semimetals, every crystal of over 24 atoms, and those with Pr, Nd or a noble gas.", "properties": {"valence offset": {"bar": "missed, with a mean error in a change of 0.92 eV, against a bar of 0.35 and 1.76 for predicting no change", "least_change_taken_as_resolved": "0.95 eV"}, "conduction offset": {"bar": "missed, with a mean error in a change of 0.70 eV, against a bar of 0.35 and 1.42 for predicting no change", "least_change_taken_as_resolved": "0.95 eV"}}}, "known_limit": "Our DFT code often warns that a k-mesh, which is shifted off Γ, lacks the crystal's symmetry. For 107 bulk crystals with that warning, the HSE06 gaps were within 0.1 eV of VASP's. Its effect on the slabs is untested.", "warnings": ["Spin–orbit coupling may close or invert Ge₂Sb₂Te₅'s gap, which these edges don't allow for, so they may be out by a few tenths of an eV.", "Ge₂Sb₂Te₅ is a small ordered cell, which stands for a crystal whose mixed atoms are usually disordered. Its gap and band edges may differ from a random one's by a few tenths of an eV.", "Nothing tests how far the two crystals would react in time, or whether this interface could be grown. Other faces, endings or oxygen contents can give very different values."], "substrate": {"formula": "Ge2Sb2Te5", "space_group": "P-3m1", "lattice_lengths_A": [4.243, 4.243, 17.33], "face": "(0001)", "cells_in_the_ending": 1, "outer_planes_before_relaxing": "Te, Sb at 1.7 Å", "on_the_relaxed_bare_face": "each element's outermost atom lies at a depth of 0.0 Å for Te, 1.7 Å for Sb and 5.4 Å for Ge", "hse06_gap_eV": 0.33, "r2scan_rvv10_gap_without_spin_orbit_coupling_eV": 0.37, "spin_orbit_coupling_included": true, "bare_ionisation_energy_eV": 4.66, "bare_electron_affinity_eV": 4.33}, "film": {"formula": "ScCl3", "space_group": "R-3", "lattice_lengths_A": [6.348, 6.348, 17.608], "face": "(0001)", "cells_in_the_ending": 1, "outer_planes_before_relaxing": "Cl₃, Sc₂ at 1.4 Å, Cl₃ at 2.8 Å", "on_the_relaxed_bare_face": "each element's outermost atom lies at a depth of 0.0 Å for Cl and 1.4 Å for Sc", "note": "The lattice lengths are the unstrained crystal's, and the bare levels the strained film's.", "hse06_gap_eV": 5.15, "r2scan_rvv10_gap_without_spin_orbit_coupling_eV": 4.08, "spin_orbit_coupling_included": false, "bare_ionisation_energy_eV": 8.91, "bare_electron_affinity_eV": 3.76}, "fit": "3 cells of ScCl₃(0001) on 7 of Ge₂Sb₂Te₅(0001), with [01-10] along [5-4-10], in 109.2 Å² and 222 atoms; the film is strained by +2.1% and +2.1% in the plane and −0.5% along its normal", "values": {"valence_offset_eV": -4.24, "conduction_offset_eV": 0.58, "work_of_separation_J_per_m2": 0.18, "shortest_distance_across_A": 3.64, "interface_dipole_eV": 0.01, "alignment": "straddling (type I), with the lower conduction edge in Ge₂Sb₂Te₅ and the higher valence edge in Ge₂Sb₂Te₅"}, "standard_errors": {}, "definitions": {"valence_offset_eV": "The film's valence edge less the substrate's.", "conduction_offset_eV": "The film's conduction edge less the substrate's.", "work_of_separation_J_per_m2": "The energy to part the interface into two relaxed slabs, with the film still strained.", "shortest_distance_across_A": "The shortest distance between an atom of the substrate and one of the film.", "interface_dipole_eV": "How far joining raises the film's levels against the substrate's, from where a common vacuum level puts them."}, "search": ["the learned potential PET-MAD, with D3's dispersion, relaxed 32 placings, and has a work of separation of 0.23 J/m² for this one", "Ge₂Sb₂Te₅ ends, before relaxing and in one cell of its face, in Te, Sb at 1.7 Å", "ScCl₃ ends, before relaxing and in one cell of its face, in Cl₃, Sc₂ at 1.4 Å, Cl₃ at 2.8 Å"], "other_endings": [], "bonding": "shortest distance across 3.64 Å (Cl–Te, the film's atom first); contacts within 1.17 times their covalent radii and 0.7 Å of both atoms' shortest: none", "structure": {"cell_A": [[-2.122, 11.024, 0.0], [-8.487, -7.35, 0.0], [0.0, 0.0, 69.12]], "symbols": "Te Sb Te Ge Te Ge Te Sb Te Te Sb Te Ge Te Ge Te Sb Te Te Sb Te Ge Te Ge Te Sb Te Te Sb Te Ge Te Ge Te Sb Te Te Sb Te Ge Te Ge Te Sb Te Te Sb Te Ge Te Ge Te Sb Te Te Sb Te Ge Te Ge Te Sb Te Te Sb Te Ge Te Ge Te Sb Te Te Sb Te Ge Te Ge Te Sb Te Te Sb Te Ge Te Ge Te Sb Te Te Sb Te Ge Te Ge Te Sb Te Te Sb Te Ge Te Ge Te Sb Te Te Sb Te Ge Te Ge Te Sb Te Te Sb Te Ge Te Ge Te Sb Te Cl Cl Cl Sc Sc Cl Cl Cl Cl Cl Cl Sc Sc Cl Cl Cl Cl Cl Cl Sc Sc Cl Cl Cl Cl Cl Cl Sc Sc Cl Cl Cl Cl Cl Cl Sc Sc Cl Cl Cl Cl Cl Cl Sc Sc Cl Cl Cl Cl Cl Cl Sc Sc Cl Cl Cl Cl Cl Cl Sc Sc Cl Cl Cl Cl Cl Cl Sc Sc Cl Cl Cl Cl Cl Cl Sc Sc Cl Cl Cl Cl Cl Cl Sc Sc Cl Cl Cl Cl Cl Cl Sc Sc Cl Cl Cl", "substrate_atoms": 126, "positions_from_the_learned_potential_A": [[-4.24, -2.45, 6.88], [-6.36, -3.67, 8.58], [-6.36, -1.22, 10.6], [-4.24, -2.45, 12.26], [-6.36, -3.67, 13.98], [-6.36, -1.22, 15.69], [-4.24, -2.45, 17.35], [-6.36, -3.67, 19.38], [-6.36, -1.22, 21.09], [-4.24, -2.45, 24.2], [-6.36, -3.67, 25.9], [-6.36, -1.22, 27.93], [-4.24, -2.45, 29.59], [-6.36, -3.67, 31.31], [-6.36, -1.22, 33.03], [-4.25, -2.45, 34.67], [-6.37, -3.68, 36.7], [-6.39, -1.21, 38.38], [-6.36, 1.23, 6.88], [-8.48, 0.0, 8.58], [-8.48, 2.45, 10.6], [-6.36, 1.22, 12.26], [-8.49, -0.0, 13.98], [-8.49, 2.45, 15.69], [-6.36, 1.22, 17.35], [-8.49, -0.0, 19.38], [-8.49, 2.45, 21.09], [-6.36, 1.22, 24.2], [-8.49, -0.0, 25.9], [-8.49, 2.45, 27.93], [-6.36, 1.22, 29.59], [-8.49, -0.0, 31.31], [-8.49, 2.45, 33.03], [-6.37, 1.23, 34.68], [-8.5, 0.01, 36.7], [-8.49, 2.46, 38.42], [-2.12, 1.23, 6.88], [-4.24, 0.0, 8.58], [-4.24, 2.45, 10.6], [-2.12, 1.22, 12.26], [-4.24, -0.0, 13.98], [-4.24, 2.45, 15.69], [-2.12, 1.22, 17.35], [-4.24, -0.0, 19.38], [-4.24, 2.45, 21.09], [-2.12, 1.22, 24.2], [-4.24, -0.0, 25.9], [-4.24, 2.45, 27.93], [-2.12, 1.22, 29.59], [-4.24, -0.0, 31.31], [-4.24, 2.45, 33.03], [-2.12, 1.23, 34.67], [-4.25, 0.0, 36.71], [-4.25, 2.45, 38.41], [-4.24, 4.9, 6.88], [-6.36, 3.68, 8.58], [-6.36, 6.13, 10.6], [-4.24, 4.9, 12.26], [-6.36, 3.67, 13.98], [-6.36, 6.12, 15.69], [-4.24, 4.9, 17.35], [-6.36, 3.67, 19.38], [-6.36, 6.12, 21.09], [-4.24, 4.9, 24.2], [-6.36, 3.67, 25.9], [-6.36, 6.12, 27.93], [-4.24, 4.9, 29.59], [-6.36, 3.67, 31.31], [-6.36, 6.12, 33.03], [-4.24, 4.9, 34.68], [-6.37, 3.67, 36.71], [-6.35, 6.14, 38.39], [-8.48, 4.9, 6.88], [-10.6, 3.68, 8.58], [-8.48, -4.9, 10.6], [-8.49, 4.9, 12.26], [0.0, 0.0, 13.98], [-8.49, -4.9, 15.69], [-8.49, 4.9, 17.35], [0.0, 0.0, 19.38], [-8.49, -4.9, 21.09], [-8.49, 4.9, 24.2], [0.0, 0.0, 25.9], [-8.49, -4.9, 27.93], [-8.49, 4.9, 29.59], [0.0, 0.0, 31.31], [-8.49, -4.9, 33.03], [-8.49, 4.9, 34.68], [-0.01, -0.0, 36.71], [-8.49, -4.91, 38.4], [-8.48, -2.45, 6.88], [-2.12, 3.68, 8.58], [-2.12, 6.13, 10.6], [-8.49, -2.45, 12.26], [-2.12, 3.67, 13.98], [-2.12, 6.12, 15.69], [-8.49, -2.45, 17.35], [-2.12, 3.67, 19.38], [-2.12, 6.12, 21.09], [-8.49, -2.45, 24.2], [-2.12, 3.67, 25.9], [-2.12, 6.12, 27.93], [-8.49, -2.45, 29.59], [-2.12, 3.67, 31.31], [-2.12, 6.12, 33.03], [-8.49, -2.45, 34.68], [-2.13, 3.67, 36.7], [-2.14, 6.12, 38.41], [-2.12, 8.58, 6.88], [-4.24, 7.35, 8.58], [-2.12, -1.22, 10.6], [-2.12, 8.57, 12.26], [-4.24, 7.35, 13.98], [-2.12, -1.22, 15.69], [-2.12, 8.57, 17.35], [-4.24, 7.35, 19.38], [-2.12, -1.22, 21.09], [-2.12, 8.57, 24.2], [-4.24, 7.35, 25.9], [-2.12, -1.22, 27.93], [-2.12, 8.57, 29.59], [-4.24, 7.35, 31.31], [-2.12, -1.22, 33.03], [-2.13, 8.58, 34.66], [-4.24, 7.35, 36.7], [-2.13, -1.22, 38.41], [-3.2, 6.61, 62.24], [-5.7, 4.04, 62.24], [-4.55, -3.54, 62.24], [-5.19, 6.04, 60.83], [-6.61, -3.76, 60.84], [-4.36, 7.93, 59.43], [-3.97, 4.38, 59.43], [-7.25, 5.82, 59.44], [-4.6, -3.19, 56.38], [-4.99, 0.35, 56.39], [-1.73, -1.08, 56.38], [-4.48, 2.37, 54.99], [-3.77, -1.3, 54.96], [-5.78, -1.87, 53.57], [-3.27, 0.71, 53.57], [-4.4, 8.27, 53.57], [-6.02, 4.16, 50.54], [-4.28, -3.32, 50.55], [-3.15, 6.27, 50.54], [-3.77, -1.3, 49.15], [-5.19, 6.05, 49.12], [-2.95, 0.58, 47.73], [-4.68, 8.06, 47.73], [-5.82, -1.53, 47.73], [-3.16, 6.59, 44.64], [-5.7, 4.03, 44.66], [-4.51, -3.53, 44.71], [-5.19, 6.04, 43.29], [-6.6, -3.75, 43.38], [-4.34, 7.9, 41.83], [-4.0, 4.38, 41.83], [-7.29, 5.8, 41.94], [-7.45, -5.64, 62.24], [-1.45, -0.86, 62.24], [-2.43, 2.58, 62.24], [-0.95, 1.14, 60.83], [-4.49, 2.37, 60.84], [-8.6, -4.31, 59.43], [-10.34, 3.15, 59.43], [-3.0, 0.92, 59.44], [-2.48, 2.94, 56.38], [-2.87, 6.48, 56.39], [-8.1, -2.3, 56.38], [-2.36, 8.5, 54.99], [-1.65, 4.82, 54.96], [-3.65, 4.25, 53.57], [-9.63, -0.51, 53.57], [-8.65, -3.98, 53.57], [-1.77, -0.74, 50.54], [-2.16, 2.8, 50.55], [-7.39, -5.98, 50.54], [-1.65, 4.82, 49.15], [-0.95, 1.15, 49.12], [-9.31, -0.65, 47.73], [-8.93, -4.19, 47.73], [-3.69, 4.6, 47.73], [-7.44, -5.68, 44.71], [-1.49, -0.88, 44.64], [-2.44, 2.6, 44.67], [-0.95, 1.15, 43.3], [-4.47, 2.37, 43.27], [-8.61, -4.26, 41.96], [-10.36, 3.17, 41.83], [-2.97, 0.96, 41.83], [-5.33, 0.49, 62.24], [-7.82, -2.08, 62.24], [-8.8, 1.36, 62.24], [-7.31, -0.08, 60.83], [-2.36, 8.49, 60.84], [-6.48, 1.81, 59.43], [-6.09, -1.75, 59.43], [-9.37, -0.31, 59.44], [-8.84, 1.71, 56.38], [-7.11, -5.77, 56.39], [-5.97, 3.82, 56.38], [-6.6, -3.75, 54.99], [-8.02, 3.6, 54.96], [-10.02, 3.03, 53.57], [-7.51, 5.61, 53.57], [-6.52, 2.15, 53.57], [-8.14, -1.96, 50.54], [-8.53, 1.58, 50.55], [-5.27, 0.15, 50.54], [-8.02, 3.6, 49.15], [-7.31, -0.08, 49.12], [-7.19, 5.48, 47.73], [-6.81, 1.94, 47.73], [-10.06, 3.37, 47.73], [-5.3, 0.49, 44.68], [-7.84, -2.06, 44.71], [-8.79, 1.41, 44.64], [-7.29, -0.07, 43.31], [-2.35, 8.5, 43.25], [-6.44, 1.77, 41.82], [-6.05, -1.77, 41.95], [-9.32, -0.28, 41.84]], "relaxed_positions_A": [[-4.24, -2.45, 6.88], [-6.36, -3.67, 8.58], [-6.36, -1.22, 10.6], [-4.24, -2.45, 12.26], [-6.36, -3.67, 13.98], [-6.36, -1.22, 15.69], [-4.24, -2.45, 17.35], [-6.36, -3.67, 19.38], [-6.36, -1.22, 21.09], [-4.24, -2.45, 24.2], [-6.36, -3.67, 25.9], [-6.36, -1.22, 27.93], [-4.24, -2.45, 29.59], [-6.36, -3.67, 31.31], [-6.36, -1.22, 33.03], [-4.25, -2.45, 34.69], [-6.37, -3.68, 36.69], [-6.38, -1.21, 38.39], [-6.36, 1.23, 6.88], [-8.48, 0.0, 8.58], [-8.48, 2.45, 10.6], [-6.36, 1.22, 12.26], [-8.49, 0.0, 13.98], [-8.49, 2.45, 15.69], [-6.36, 1.22, 17.35], [-8.49, 0.0, 19.38], [-8.49, 2.45, 21.09], [-6.36, 1.22, 24.2], [-8.49, 0.0, 25.9], [-8.49, 2.45, 27.93], [-6.36, 1.22, 29.59], [-8.49, 0.0, 31.31], [-8.49, 2.45, 33.03], [-6.37, 1.23, 34.7], [-8.5, 0.01, 36.71], [-8.49, 2.45, 38.43], [-2.12, 1.23, 6.88], [-4.24, 0.0, 8.58], [-4.24, 2.45, 10.6], [-2.12, 1.22, 12.26], [-4.24, 0.0, 13.98], [-4.24, 2.45, 15.69], [-2.12, 1.22, 17.35], [-4.24, 0.0, 19.38], [-4.24, 2.45, 21.09], [-2.12, 1.22, 24.2], [-4.24, 0.0, 25.9], [-4.24, 2.45, 27.93], [-2.12, 1.22, 29.59], [-4.24, 0.0, 31.31], [-4.24, 2.45, 33.03], [-2.13, 1.22, 34.69], [-4.24, 0.0, 36.71], [-4.25, 2.45, 38.41], [-4.24, 4.9, 6.88], [-6.36, 3.68, 8.58], [-6.36, 6.13, 10.6], [-4.24, 4.9, 12.26], [-6.36, 3.67, 13.98], [-6.36, 6.12, 15.69], [-4.24, 4.9, 17.35], [-6.36, 3.67, 19.38], [-6.36, 6.12, 21.09], [-4.24, 4.9, 24.2], [-6.36, 3.67, 25.9], [-6.36, 6.12, 27.93], [-4.24, 4.9, 29.59], [-6.36, 3.67, 31.31], [-6.36, 6.12, 33.03], [-4.25, 4.9, 34.7], [-6.37, 3.67, 36.71], [-6.35, 6.14, 38.4], [-8.48, 4.9, 6.88], [-10.6, 3.68, 8.58], [-8.48, -4.9, 10.6], [-8.49, 4.9, 12.26], [0.0, 0.0, 13.98], [-8.49, -4.9, 15.69], [-8.49, 4.9, 17.35], [0.0, 0.0, 19.38], [-8.49, -4.9, 21.09], [-8.49, 4.9, 24.2], [0.0, 0.0, 25.9], [-8.49, -4.9, 27.93], [-8.49, 4.9, 29.59], [0.0, 0.0, 31.31], [-8.49, -4.9, 33.03], [-8.49, 4.9, 34.7], [-0.0, -0.01, 36.71], [-8.49, -4.91, 38.39], [-8.48, -2.45, 6.88], [-2.12, 3.68, 8.58], [-2.12, 6.13, 10.6], [-8.49, -2.45, 12.26], [-2.12, 3.67, 13.98], [-2.12, 6.12, 15.69], [-8.49, -2.45, 17.35], [-2.12, 3.67, 19.38], [-2.12, 6.12, 21.09], [-8.49, -2.45, 24.2], [-2.12, 3.67, 25.9], [-2.12, 6.12, 27.93], [-8.49, -2.45, 29.59], [-2.12, 3.67, 31.31], [-2.12, 6.12, 33.03], [-8.49, -2.45, 34.7], [-2.13, 3.67, 36.71], [-2.14, 6.12, 38.42], [-2.12, 8.58, 6.88], [-4.24, 7.35, 8.58], [-2.12, -1.22, 10.6], [-2.12, 8.57, 12.26], [-4.24, 7.35, 13.98], [-2.12, -1.22, 15.69], [-2.12, 8.57, 17.35], [-4.24, 7.35, 19.38], [-2.12, -1.22, 21.09], [-2.12, 8.57, 24.2], [-4.24, 7.35, 25.9], [-2.12, -1.22, 27.93], [-2.12, 8.57, 29.59], [-4.24, 7.35, 31.31], [-2.12, -1.22, 33.03], [-2.13, 8.57, 34.68], [-4.24, 7.35, 36.71], [-2.13, -1.22, 38.42], [-3.2, 6.61, 62.23], [-5.69, 4.04, 62.23], [-4.55, -3.54, 62.23], [-5.19, 6.04, 60.82], [-6.6, -3.76, 60.82], [-4.35, 7.93, 59.42], [-3.97, 4.37, 59.42], [-7.24, 5.82, 59.43], [-4.6, -3.19, 56.37], [-4.99, 0.35, 56.37], [-1.73, -1.08, 56.37], [-4.48, 2.37, 54.98], [-3.77, -1.3, 54.95], [-5.77, -1.87, 53.56], [-3.27, 0.71, 53.55], [-4.4, 8.27, 53.56], [-6.01, 4.16, 50.53], [-4.28, -3.32, 50.53], [-3.14, 6.27, 50.53], [-3.77, -1.3, 49.14], [-5.19, 6.05, 49.11], [-2.94, 0.58, 47.72], [-4.68, 8.06, 47.71], [-5.81, -1.53, 47.72], [-3.17, 6.59, 44.65], [-5.69, 4.03, 44.67], [-4.51, -3.53, 44.72], [-5.19, 6.04, 43.28], [-6.6, -3.76, 43.37], [-4.34, 7.9, 41.84], [-3.99, 4.38, 41.85], [-7.29, 5.79, 41.96], [-7.44, -5.64, 62.23], [-1.45, -0.86, 62.23], [-2.43, 2.58, 62.23], [-0.95, 1.14, 60.82], [-4.48, 2.37, 60.82], [-8.6, -4.31, 59.42], [-10.33, 3.15, 59.42], [-3.0, 0.92, 59.43], [-2.48, 2.94, 56.37], [-2.87, 6.48, 56.37], [-8.09, -2.3, 56.37], [-2.36, 8.5, 54.98], [-1.65, 4.82, 54.95], [-3.65, 4.25, 53.56], [-9.63, -0.51, 53.55], [-8.64, -3.98, 53.56], [-1.77, -0.74, 50.53], [-2.16, 2.8, 50.53], [-7.38, -5.98, 50.53], [-1.65, 4.82, 49.14], [-0.94, 1.15, 49.11], [-9.31, -0.65, 47.72], [-8.92, -4.19, 47.71], [-3.69, 4.6, 47.72], [-7.44, -5.68, 44.73], [-1.48, -0.88, 44.66], [-2.44, 2.59, 44.69], [-0.94, 1.15, 43.29], [-4.47, 2.37, 43.26], [-8.61, -4.25, 41.98], [-10.36, 3.17, 41.85], [-2.98, 0.95, 41.85], [-5.32, 0.49, 62.23], [-7.81, -2.08, 62.23], [-8.79, 1.36, 62.23], [-7.31, -0.08, 60.82], [-2.36, 8.49, 60.82], [-6.47, 1.81, 59.42], [-6.09, -1.75, 59.42], [-9.36, -0.31, 59.43], [-8.84, 1.71, 56.37], [-7.11, -5.77, 56.37], [-5.97, 3.82, 56.37], [-6.6, -3.75, 54.98], [-8.01, 3.6, 54.95], [-10.02, 3.03, 53.56], [-7.51, 5.61, 53.55], [-6.52, 2.15, 53.56], [-8.13, -1.96, 50.53], [-8.52, 1.58, 50.53], [-5.26, 0.15, 50.53], [-8.01, 3.6, 49.14], [-7.31, -0.08, 49.11], [-7.19, 5.48, 47.72], [-6.8, 1.94, 47.71], [-10.06, 3.37, 47.72], [-5.3, 0.5, 44.69], [-7.83, -2.06, 44.73], [-8.79, 1.4, 44.66], [-7.29, -0.08, 43.3], [-2.35, 8.5, 43.24], [-6.44, 1.77, 41.84], [-6.03, -1.77, 41.97], [-9.32, -0.28, 41.86]], "largest_force_eV_per_A": 0.03}, "run_times": ["structure search with the learned potential PET-MAD and D3 (222 atoms): 313 s on 16 vCPUs (AMD EPYC).", "r²SCAN+rVV10 potentials and edges of a bulk crystal in our DFT code, 2 runs (8 to 9 atoms): 7 to 9 s each on 16 vCPUs (AMD EPYC).", "HSE06 band edges of a bulk crystal in our DFT code, 2 runs (8 to 9 atoms): 12 to 17 s each on 16 vCPUs (AMD EPYC).", "r²SCAN+rVV10 relaxation of a slab in our DFT code, 3 runs (96 to 222 atoms): 48 to 535 s each on 16 vCPUs (AMD EPYC, Intel Xeon).", "r²SCAN+rVV10 single point of a slab in our DFT code, 3 runs (96 to 222 atoms): 42 to 444 s each on 16 vCPUs (AMD EPYC, Intel Xeon)."]}